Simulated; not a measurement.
{"series": "Pairs of N on a site of O with a defect on a site of Ge in rutile GeO2, at the charge +4", "what_changes": "the partner", "about": "These values are gathered from the members' own records, and the series may have further members that aren't given here. A pair of members is compared in the methods that have both. The methods disagree on it if two put it in opposite orders, each by more than any stated margin, and it's otherwise too close to tell if one is within that margin. Signs are counted likewise. A percentage is null where the mean size is within the margin. Agreement between methods doesn't show that they're right.", "quantities": [{"quantity": "the relaxation volume with the Fermi level tied to the conduction band's edge, in Å³", "methods_and_checks": ["Plane-wave PAW DFT, from supercells' stresses, with each method on its own lattice. Against measurements, and as a share of their mean size, HSE06 missed the volumes of 12 dopants in Si, Ge, GaAs and diamond by 20% on average, the pressure shifts of 16 levels in Si, Ge, GaAs and InP by 19%, and the traceless dipoles of 6 defects in Si and diamond by 26%, with every clear sign right. Most of those levels' shifts are largely the band's own. No other host was checked, and so no oxide or nitride."], "members": [{"member": "Al on a site of Ge", "HSE06": 50.2, "DD-r²SCAN": 48.3, "r²SCAN": 48.8}, {"member": "Ga on a site of Ge", "HSE06": 52.2, "DD-r²SCAN": 50.1, "r²SCAN": 50.7}], "agreement": {"margin": 0.7, "all methods": {"on_each_member's_sign": {"agree": 2, "disagree": 0}, "on_each_pair's_order": {"agree": 1, "disagree": 0}}, "DD-r²SCAN against HSE06": {"on_each_member's_sign": {"agree": 2, "disagree": 0}, "on_each_pair's_order": {"agree": 1, "disagree": 0}, "mean_difference": -2.0, "mean_absolute_difference_as_percent_of_the_mean_size": 3.9, "mean_absolute_difference_in_changes_between_members_as_percent_of_their_mean_size": 10.0}, "r²SCAN against HSE06": {"on_each_member's_sign": {"agree": 2, "disagree": 0}, "on_each_pair's_order": {"agree": 1, "disagree": 0}, "mean_difference": -1.45, "mean_absolute_difference_as_percent_of_the_mean_size": 2.8, "mean_absolute_difference_in_changes_between_members_as_percent_of_their_mean_size": 5.0}}}]}